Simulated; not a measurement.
{"series": "Adsorption of water and the alcohols, ROH, on a free monolayer of WSe₂", "what_changes": "the group R", "about": "These values are gathered from the members' own records, and the series may have further members that aren't given here. A pair of members is compared in the methods that have both. The methods disagree on it if two put it in opposite orders, each by more than any stated margin, and it's otherwise too close to tell if one is within that margin. Signs are counted likewise. A percentage is null where the mean size is within the margin. Agreement between methods doesn't show that they're right.", "quantities": [{"quantity": "adsorption energy, in eV", "methods_and_checks": ["Plane-wave PAW DFT, with one adsorbate in a periodic slab's cell. A learned potential proposed the poses, r²SCAN+rVV10 relaxed the best, and the other functionals took its lowest structure, which they relaxed again on metals and left as it was elsewhere, so another form may be lower in them. Each value is for the lowest structure found in which the adsorbate stays whole, counted from the clean slab and the free adsorbate, and is negative for binding. A member that reacted in every start, or in effect in its lowest structure, is missing. Reactions weren't searched for and no barrier was calculated, so a member with no remark on a lower product may be only metastable too. Members can also differ in their cell, as each one's coverage shows, and unlike surfaces in their slab's thickness and in how fully they're ended."], "members": [{"member": "H2O", "note": "0.7 per nm²; no bond to the surface; its class is unchecked against measurements", "r²SCAN+rVV10": -0.14, "rev-vdW-DF2": -0.12, "RPBE-D3": -0.15, "HSE06-D3": -0.17, "ωB97M-V": -0.14}, {"member": "MeOH", "note": "0.7 per nm²; no bond to the surface; its class is unchecked against measurements", "r²SCAN+rVV10": -0.23, "rev-vdW-DF2": -0.2, "RPBE-D3": -0.23, "HSE06-D3": -0.28, "ωB97M-V": -0.26}, {"member": "EtOH", "note": "0.7 per nm²; no bond to the surface; its class is unchecked against measurements", "r²SCAN+rVV10": -0.29, "rev-vdW-DF2": -0.26, "RPBE-D3": -0.31, "HSE06-D3": -0.38, "ωB97M-V": -0.33}, {"member": "iPrOH", "note": "0.7 per nm²; no bond to the surface; its class is unchecked against measurements", "r²SCAN+rVV10": -0.34, "rev-vdW-DF2": -0.3, "RPBE-D3": -0.37, "HSE06-D3": -0.45, "ωB97M-V": -0.39}], "agreement": {"margin": 0.05, "all methods": {"on_each_member's_sign": {"agree": 4, "disagree": 0}, "on_each_pair's_order": {"agree": 5, "disagree": 0, "too_close_to_tell": 1}}, "rev-vdW-DF2 against r²SCAN+rVV10": {"on_each_member's_sign": {"agree": 4, "disagree": 0}, "on_each_pair's_order": {"agree": 5, "disagree": 0, "too_close_to_tell": 1}, "mean_difference": 0.03, "mean_absolute_difference_as_percent_of_the_mean_size": 12.0, "mean_absolute_difference_in_changes_between_members_as_percent_of_their_mean_size": 9.1}, "RPBE-D3 against r²SCAN+rVV10": {"on_each_member's_sign": {"agree": 4, "disagree": 0}, "on_each_pair's_order": {"agree": 5, "disagree": 0, "too_close_to_tell": 1}, "mean_difference": -0.015, "mean_absolute_difference_as_percent_of_the_mean_size": 6.0, "mean_absolute_difference_in_changes_between_members_as_percent_of_their_mean_size": 15.2}, "HSE06-D3 against r²SCAN+rVV10": {"on_each_member's_sign": {"agree": 4, "disagree": 0}, "on_each_pair's_order": {"agree": 5, "disagree": 0, "too_close_to_tell": 1}, "mean_difference": -0.07, "mean_absolute_difference_as_percent_of_the_mean_size": 28.0, "mean_absolute_difference_in_changes_between_members_as_percent_of_their_mean_size": 42.4}, "ωB97M-V against r²SCAN+rVV10": {"on_each_member's_sign": {"agree": 4, "disagree": 0}, "on_each_pair's_order": {"agree": 5, "disagree": 0, "too_close_to_tell": 1}, "mean_difference": -0.03, "mean_absolute_difference_as_percent_of_the_mean_size": 12.0, "mean_absolute_difference_in_changes_between_members_as_percent_of_their_mean_size": 24.2}}}]}